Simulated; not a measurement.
{"material": "Pnnm PtGe₂(010) on Pc Ag₂ZnSiS₄(010)", "family": "metals on semiconductors and insulators", "design": {"substrate": "Ag2ZnSiS4", "film": "PtGe2", "fit": 1}, "method": "One abrupt interface between two stoichiometric slabs in vacuum, at 0 K, with the film strained to the substrate. Indices are on the axes of each space group's standard setting. Each crystal was relaxed beforehand in r²SCAN+rVV10 in VASP. The learned potential PET-MAD ranked its faces and endings, and with D3 chose the arrangement, and but for magnetic metals and some other magnets set the film's thinning and inner displacements and each slab's far face, which DFT holds as they are. r²SCAN+rVV10 in our DFT code (PAW, 480 eV, dipole correction) relaxed up to 6 Å on each side of the interface, and the same atoms of each slab alone, for up to three pairs of endings. The values are those of the pair with the highest work of separation less the cost of its two cuts, which is the potential's less what the bare slabs gain in DFT. Band edges are those of the unstrained bulk crystals in HSE06, plus any spin–orbit shift from r²SCAN in VASP, lined up by the atoms' potentials in each slab's middle, and followed to the interface along any field there.", "check_against_measurements": {"summary": "The barriers were compared with published measurements on 249 pairs, whatever face was measured and with a pair's two barriers related by its measured gap, and were 0.45 eV off for electrons and 0.53 for holes (root mean square), with the largest misses on wide gaps. Their differences between two substrates under one metal beat predicting none, though for electrons only narrowly without the gaps of over 5 eV, but those between two metals on one substrate didn't: they were 0.44 eV off against 0.38, though 70% of those measured at 0.2 eV or more had the right sign. The works were compared with those of 62 pairs, mostly from liquid drops on ceramics or glass and then raised by 28% (the median by which the solid metals' calculated surface energies exceed their liquids' measured surface tensions), and were 0.76 J/m² too high on average, most of all on nitrides, SiC and diamond, and their differences were worse than predicting none (1.04 against 0.54 J/m²). The dipole is unchecked. Where two metals' barriers were calculated to differ by 0.65 eV or more, the measured difference was typically a third of that, so a ranking of metals is the calculation's, and may not hold in real contacts. The 25 electron barriers that were calculated at 0.6 eV or less, with 1.5 eV or more for holes, were 0.5 eV too low on average. About a fifth of the library was added after this comparison: most of its magnets, ordered alloys and semimetals, every crystal of over 24 atoms, and those with Pr, Nd or a noble gas. Eleven electron barriers with those metals, seven of them Cr's, were then 0.77 eV off, or 0.43 without Cr on BN, which was 2.2 eV too low. Three more were stopped unfinished.", "properties": {"electron barrier": {"bar": "missed, with an error in a change of substrate of 0.63 eV, against a bar of 0.40 and 1.31 for predicting no change", "least_change_taken_as_resolved": "0.65 eV"}, "hole barrier": {"bar": "missed, with an error in a change of substrate of 0.80 eV, against a bar of 0.40 and 1.71 for predicting no change", "least_change_taken_as_resolved": "0.8 eV"}}, "failed": {"a barrier's change between two metals on one substrate": "an error of 0.44 eV, against a bar of 0.40 and 0.38 for predicting no change", "work of separation": "an error in a change of 1.04 J/m², against a bar of 0.45 and 0.54 for predicting no change"}}, "known_limit": "Against measurements of liquid metals on crystals with a gap, this method's works of separation did worse than predicting no change. They are those of ideal, clean faces, and can be many times the measured ones, above all on diamond, SiC and nitrides.", "warnings": ["Nothing tests how far the two crystals would react in time, or whether this interface could be grown. Other faces, endings or oxygen contents can give very different values."], "caution": "Some of these results are doubtful; see the notes after them.", "substrate": {"formula": "Ag2ZnSiS4", "space_group": "Pc", "lattice_lengths_A": [6.402, 6.529, 10.095], "face": "(010)", "cells_in_the_ending": 1, "outer_planes_before_relaxing": "AgZnS₂, SiS at 1.0 Å, AgS at 1.3 Å", "on_the_relaxed_bare_face": "each element's outermost atom lies at a depth of 0.0 Å for S, 0.9 Å for Ag, 1.1 Å for Zn and 1.1 Å for Si", "hse06_gap_eV": 2.98, "r2scan_rvv10_gap_without_spin_orbit_coupling_eV": 2.24, "spin_orbit_coupling_included": true, "bare_ionisation_energy_eV": 6.69, "bare_electron_affinity_eV": 3.7}, "film": {"formula": "PtGe2", "space_group": "Pnnm", "lattice_lengths_A": [5.759, 6.216, 2.939], "face": "(010)", "cells_in_the_ending": 1, "outer_planes_before_relaxing": "Ge, Pt at 0.8 Å, Ge at 1.6 Å", "on_the_relaxed_bare_face": "each element's outermost atom lies at a depth of 0.0 Å for Ge and 0.9 Å for Pt", "note": "The lattice lengths are the unstrained crystal's, and the bare levels the strained film's.", "bare_work_function_eV": 4.73}, "fit": "6 cells of PtGe₂(010) on 2 of Ag₂ZnSiS₄(010), with [10-1] along [100], in 100.6 Å² and 168 atoms; the film is strained by +4.1% and −4.9% in the plane and +0.4% along its normal", "values": {"electron_barrier_eV": 1.46, "hole_barrier_eV": 1.52, "work_of_separation_J_per_m2": 0.87, "shortest_distance_across_A": 2.35, "interface_dipole_eV": -0.44}, "standard_errors": {}, "definitions": {"electron_barrier_eV": "The substrate's conduction edge less the Fermi level.", "hole_barrier_eV": "The Fermi level less the substrate's valence edge.", "work_of_separation_J_per_m2": "The energy to part the interface into two relaxed slabs, with the film still strained.", "shortest_distance_across_A": "The shortest distance between an atom of the substrate and one of the film.", "interface_dipole_eV": "How far joining raises the film's levels against the substrate's, from where a common vacuum level puts them."}, "search": ["the learned potential PET-MAD, with D3's dispersion, relaxed 32 placings, and has a work of separation of 0.83 J/m² for this one", "Ag₂ZnSiS₄ ends, before relaxing and in one cell of its face, in AgZnS₂, SiS at 1.0 Å, AgS at 1.3 Å", "PtGe₂ ends, before relaxing and in one cell of its face, in Ge, Pt at 0.8 Å, Ge at 1.6 Å"], "other_endings": [], "bonding": "shortest distance across 2.35 Å (Ge–S, the film's atom first); contacts within 1.17 times their covalent radii and 0.7 Å of both atoms' shortest: Ge–S 2.0 per nm² at 2.35–2.41 Å, Ge–Zn 1.0 per nm² at 2.42 Å, Pt–Zn 1.0 per nm² at 2.51 Å, Ge–Ag 5.0 per nm² at 2.56–2.92 Å, Pt–Ag 3.0 per nm² at 2.85–3.04 Å", "structure": {"cell_A": [[6.402, 0.0, 0.0], [-0.13, 15.715, 0.0], [0.0, 0.0, 44.8]], "symbols": "S Ag S Zn S Si Ag S S Ag Si S Zn S Ag S S Ag S Zn S Si Ag S S Ag Si S Zn S Ag S S Ag S Zn S Si Ag S S Ag Si S Zn S Ag S S Ag S Zn S Si Ag S S Ag Si S Zn S Ag S S Ag S Zn S Si Ag S S Ag Si S Zn S Ag S S Ag S Zn S Si Ag S S Ag Si S Zn S Ag S Ge Pt Ge Ge Pt Ge Ge Pt Ge Ge Pt Ge Ge Pt Ge Ge Pt Ge Ge Pt Ge Ge Pt Ge Ge Pt Ge Ge Pt Ge Ge Pt Ge Ge Pt Ge Ge Pt Ge Ge Pt Ge Ge Pt Ge Ge Pt Ge Ge Pt Ge Ge Pt Ge Ge Pt Ge Ge Pt Ge Ge Pt Ge Ge Pt Ge Ge Pt Ge Ge Pt Ge", "substrate_atoms": 96, "positions_from_the_learned_potential_A": [[3.69, 6.22, 7.11], [5.93, 5.83, 7.99], [4.04, 1.84, 7.44], [6.16, 1.88, 8.18], [1.08, 0.06, 8.04], [3.24, 0.03, 8.25], [3.35, 4.12, 8.47], [0.75, 3.83, 8.81], [3.79, 7.84, 10.34], [-0.06, 7.83, 10.4], [0.01, 3.99, 10.82], [4.28, 4.07, 10.89], [3.19, 5.99, 11.59], [0.85, 5.76, 11.64], [3.09, 1.98, 11.65], [0.6, 2.17, 11.79], [3.78, 6.13, 13.86], [6.26, 5.9, 14.0], [4.05, 1.79, 14.02], [6.38, 2.03, 14.04], [1.09, 0.14, 14.79], [3.22, 0.04, 14.89], [3.17, 3.93, 15.09], [0.65, 3.87, 15.26], [3.82, 7.8, 16.91], [-0.06, 7.86, 17.09], [-0.02, 3.97, 17.29], [4.26, 4.07, 17.39], [3.14, 5.96, 18.14], [0.82, 5.72, 18.16], [3.09, 1.98, 18.18], [0.61, 2.2, 18.31], [3.68, 6.11, 20.39], [6.17, 6.26, 20.4], [4.09, 1.86, 20.56], [0.03, 2.09, 20.57], [1.12, 0.23, 21.41], [3.25, 0.12, 21.42], [3.15, 3.94, 21.71], [0.6, 4.1, 21.61], [3.91, 7.49, 23.42], [6.32, 8.25, 24.14], [0.06, 4.03, 23.64], [4.37, 3.79, 23.96], [3.36, 5.72, 25.0], [0.87, 5.76, 24.66], [4.27, 1.6, 25.42], [1.22, 2.44, 24.47], [3.63, 14.08, 7.11], [5.87, 13.69, 7.99], [3.98, 9.7, 7.44], [6.09, 9.74, 8.18], [1.02, 7.92, 8.04], [3.17, 7.89, 8.25], [3.29, 11.98, 8.47], [0.68, 11.69, 8.81], [3.72, 15.7, 10.34], [-0.13, 15.69, 10.4], [-0.06, 11.84, 10.82], [4.21, 11.93, 10.89], [3.13, 13.85, 11.59], [0.79, 13.62, 11.64], [3.02, 9.84, 11.65], [0.53, 10.03, 11.79], [3.71, 13.99, 13.86], [6.2, 13.76, 14.0], [3.99, 9.65, 14.02], [6.31, 9.88, 14.04], [1.03, 8.0, 14.79], [3.15, 7.89, 14.89], [3.1, 11.79, 15.09], [0.58, 11.73, 15.26], [3.75, 15.66, 16.91], [-0.13, 15.72, 17.09], [-0.08, 11.82, 17.29], [4.19, 11.93, 17.39], [3.08, 13.81, 18.14], [0.76, 13.58, 18.16], [3.03, 9.83, 18.18], [0.54, 10.06, 18.31], [3.74, 14.07, 20.36], [6.23, 13.89, 20.53], [4.0, 9.57, 20.57], [-0.06, 9.87, 20.58], [0.99, 8.07, 21.63], [3.12, 7.85, 21.47], [3.16, 11.83, 21.43], [0.65, 11.8, 21.69], [3.83, 15.6, 23.42], [0.07, 0.26, 23.86], [0.06, 11.87, 23.74], [4.32, 11.69, 23.7], [3.14, 13.62, 24.35], [0.73, 13.69, 24.63], [3.5, 9.53, 24.79], [0.96, 10.39, 24.97], [2.04, 8.02, 37.69], [6.15, 8.58, 36.74], [4.86, 6.44, 36.11], [0.57, 9.1, 34.48], [4.02, 6.01, 33.73], [5.26, 8.14, 32.92], [2.06, 8.14, 31.42], [6.14, 8.61, 30.6], [4.88, 6.46, 29.78], [0.6, 9.05, 28.27], [4.07, 6.02, 27.41], [5.29, 8.12, 26.63], [0.95, 10.64, 37.69], [5.07, 11.2, 36.74], [3.77, 9.05, 36.11], [5.88, 11.72, 34.48], [2.93, 8.63, 33.73], [4.17, 10.76, 32.92], [0.97, 10.76, 31.42], [5.03, 11.24, 30.6], [3.78, 9.07, 29.88], [5.95, 11.76, 28.33], [2.99, 8.63, 27.59], [4.19, 10.74, 26.95], [6.27, 13.26, 37.69], [3.98, 13.82, 36.74], [2.68, 11.67, 36.11], [4.79, 14.34, 34.48], [1.84, 11.25, 33.73], [3.08, 13.38, 32.92], [6.28, 13.39, 31.41], [3.95, 13.87, 30.61], [2.66, 11.7, 29.85], [4.84, 14.31, 28.3], [1.84, 11.23, 27.57], [3.19, 13.36, 26.75], [5.31, 0.16, 37.69], [3.02, 0.72, 36.74], [1.6, 14.29, 36.11], [3.84, 1.24, 34.48], [0.75, 13.87, 33.73], [2.12, 0.29, 32.92], [5.32, 0.28, 31.43], [3.0, 0.78, 30.63], [1.6, 14.32, 29.85], [3.9, 1.2, 28.33], [0.84, 13.87, 27.56], [2.19, 0.22, 26.78], [4.22, 2.78, 37.69], [1.93, 3.34, 36.74], [0.64, 1.2, 36.11], [2.75, 3.86, 34.48], [6.2, 0.77, 33.73], [1.03, 2.9, 32.92], [4.23, 2.93, 31.42], [1.89, 3.39, 30.56], [0.64, 1.22, 29.88], [2.79, 3.86, 28.2], [6.23, 0.71, 27.59], [1.01, 2.76, 26.77], [3.13, 5.4, 37.69], [0.84, 5.96, 36.74], [5.95, 3.82, 36.11], [1.66, 6.48, 34.48], [5.11, 3.39, 33.73], [6.35, 5.52, 32.92], [3.19, 5.54, 31.39], [0.84, 6.01, 30.6], [5.92, 3.87, 29.85], [1.74, 6.47, 28.27], [5.1, 3.3, 27.56], [-0.01, 5.39, 26.85]], "relaxed_positions_A": [[3.69, 6.22, 7.11], [5.93, 5.83, 7.99], [4.04, 1.84, 7.44], [6.16, 1.88, 8.18], [1.08, 0.06, 8.04], [3.24, 0.03, 8.25], [3.35, 4.12, 8.47], [0.75, 3.83, 8.81], [3.79, 7.84, 10.34], [-0.06, 7.83, 10.4], [0.01, 3.99, 10.82], [4.28, 4.07, 10.89], [3.19, 5.99, 11.59], [0.85, 5.76, 11.64], [3.09, 1.98, 11.65], [0.6, 2.17, 11.79], [3.78, 6.13, 13.86], [6.26, 5.9, 14.0], [4.05, 1.79, 14.02], [6.38, 2.03, 14.04], [1.09, 0.14, 14.79], [3.22, 0.04, 14.89], [3.17, 3.93, 15.09], [0.65, 3.87, 15.26], [3.82, 7.8, 16.91], [-0.06, 7.86, 17.09], [-0.02, 3.97, 17.29], [4.26, 4.07, 17.39], [3.14, 5.96, 18.14], [0.82, 5.72, 18.16], [3.09, 1.98, 18.18], [0.61, 2.2, 18.31], [3.72, 6.12, 20.38], [6.2, 6.26, 20.42], [4.08, 1.86, 20.56], [0.02, 2.1, 20.57], [1.12, 0.24, 21.41], [3.25, 0.11, 21.42], [3.16, 3.97, 21.69], [0.62, 4.1, 21.62], [3.92, 7.49, 23.41], [6.37, 8.23, 24.14], [0.05, 4.04, 23.66], [4.36, 3.8, 23.95], [3.35, 5.72, 25.01], [0.85, 5.77, 24.69], [4.31, 1.61, 25.41], [1.2, 2.44, 24.49], [3.63, 14.08, 7.11], [5.87, 13.69, 7.99], [3.98, 9.7, 7.44], [6.09, 9.74, 8.18], [1.02, 7.92, 8.04], [3.17, 7.89, 8.25], [3.29, 11.98, 8.47], [0.68, 11.69, 8.81], [3.72, 15.7, 10.34], [-0.13, 15.69, 10.4], [-0.06, 11.84, 10.82], [4.21, 11.93, 10.89], [3.13, 13.85, 11.59], [0.79, 13.62, 11.64], [3.02, 9.84, 11.65], [0.53, 10.03, 11.79], [3.71, 13.99, 13.86], [6.2, 13.76, 14.0], [3.99, 9.65, 14.02], [6.31, 9.88, 14.04], [1.03, 8.0, 14.79], [3.15, 7.89, 14.89], [3.1, 11.79, 15.09], [0.58, 11.73, 15.26], [3.75, 15.66, 16.91], [-0.13, 15.72, 17.09], [-0.08, 11.82, 17.29], [4.19, 11.93, 17.39], [3.08, 13.81, 18.14], [0.76, 13.58, 18.16], [3.03, 9.83, 18.18], [0.54, 10.06, 18.31], [3.74, 14.06, 20.36], [6.22, 13.91, 20.53], [4.01, 9.6, 20.57], [-0.05, 9.9, 20.59], [1.01, 8.09, 21.62], [3.14, 7.87, 21.46], [3.15, 11.83, 21.47], [0.64, 11.82, 21.71], [3.83, 15.6, 23.43], [0.06, 0.27, 23.84], [0.06, 11.88, 23.78], [4.32, 11.7, 23.73], [3.13, 13.63, 24.41], [0.69, 13.71, 24.67], [3.57, 9.51, 24.82], [0.99, 10.4, 24.97], [2.03, 8.0, 37.66], [6.14, 8.56, 36.72], [4.85, 6.42, 36.09], [0.55, 9.08, 34.46], [4.0, 5.99, 33.71], [5.24, 8.12, 32.9], [2.07, 8.14, 31.39], [6.14, 8.58, 30.6], [4.9, 6.45, 29.79], [0.56, 9.08, 28.27], [4.05, 6.05, 27.4], [5.23, 8.16, 26.65], [0.94, 10.62, 37.66], [5.05, 11.18, 36.72], [3.76, 9.03, 36.09], [5.87, 11.7, 34.46], [2.92, 8.61, 33.71], [4.15, 10.74, 32.9], [0.95, 10.75, 31.39], [5.02, 11.24, 30.58], [3.8, 9.08, 29.89], [5.95, 11.75, 28.32], [2.93, 8.59, 27.65], [4.19, 10.68, 27.01], [6.25, 13.24, 37.66], [3.96, 13.8, 36.72], [2.67, 11.65, 36.09], [4.78, 14.32, 34.46], [1.83, 11.23, 33.71], [3.06, 13.36, 32.9], [6.28, 13.38, 31.39], [3.95, 13.88, 30.61], [2.66, 11.7, 29.85], [4.83, 14.31, 28.31], [1.86, 11.23, 27.55], [3.17, 13.36, 26.82], [5.29, 0.14, 37.66], [3.0, 0.7, 36.72], [1.58, 14.27, 36.09], [3.82, 1.22, 34.46], [0.74, 13.85, 33.71], [2.11, 0.27, 32.9], [5.32, 0.29, 31.4], [2.99, 0.77, 30.6], [1.59, 14.31, 29.84], [3.86, 1.2, 28.26], [0.82, 13.86, 27.56], [2.18, 0.2, 26.76], [4.2, 2.76, 37.66], [1.91, 3.32, 36.72], [0.62, 1.18, 36.09], [2.73, 3.84, 34.46], [6.18, 0.75, 33.71], [1.02, 2.88, 32.9], [4.21, 2.92, 31.39], [1.86, 3.35, 30.53], [0.63, 1.22, 29.86], [2.77, 3.87, 28.2], [6.2, 0.72, 27.58], [1.01, 2.75, 26.81], [3.11, 5.38, 37.66], [0.83, 5.94, 36.72], [5.93, 3.8, 36.09], [1.64, 6.46, 34.46], [5.09, 3.37, 33.71], [6.33, 5.5, 32.9], [3.19, 5.52, 31.37], [0.86, 5.98, 30.61], [5.91, 3.88, 29.86], [1.72, 6.43, 28.29], [5.09, 3.33, 27.55], [-0.04, 5.42, 26.9]], "largest_force_eV_per_A": 0.063}, "notes_on_the_results": {"warnings": ["The joined cell has rearranged, moving an atom of Ag in Ag₂ZnSiS₄ by 1.5 Å, and another search could end elsewhere."]}, "run_times": ["structure search with the learned potential PET-MAD and D3 (168 atoms): 235 s on 16 vCPUs (Intel Xeon).", "r²SCAN+rVV10 potentials and edges of a bulk crystal in our DFT code (16 atoms): 14 s on 16 vCPUs (AMD EPYC).", "HSE06 band edges of a bulk crystal in our DFT code (16 atoms): 9 s on 16 vCPUs (AMD EPYC).", "r²SCAN+rVV10 relaxation of a slab in our DFT code, 3 runs (72 to 168 atoms): 155 to 1,422 s each on 16 vCPUs (Intel Xeon).", "r²SCAN+rVV10 single point of a slab in our DFT code (168 atoms): 150 s on 60 vCPUs (AMD EPYC).", "r²SCAN+rVV10 single point of a slab in our DFT code, 2 runs (72 to 96 atoms): 62 to 88 s each on 16 vCPUs (AMD EPYC)."]}